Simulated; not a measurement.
{"material": "I4/mmm Th₂N₂Te(101) on P4₂/nmc ZrO₂(101)", "family": "junctions of semiconductors and insulators", "design": {"substrate": "ZrO2 P4_2/nmc", "film": "Th2N2Te", "fit": 1}, "method": "One abrupt interface between two stoichiometric slabs in vacuum, at 0 K, with the film strained to the substrate. Each crystal was relaxed beforehand in r²SCAN+rVV10 in VASP. The learned potential PET-MAD ranked its faces and endings, and with D3 chose the arrangement, and but for a ferromagnet set the film's thinning and inner displacements and each slab's far face, which DFT holds as they are. r²SCAN+rVV10 in our DFT code (PAW, 480 eV, dipole correction) relaxed up to 6 Å on each side of the interface, and the same atoms of each slab alone, for up to three pairs of endings. The values are those of the pair with the highest work of separation less what its two cuts cost in the potential. Band edges are those of the unstrained bulk crystals in HSE06, plus any spin–orbit shift from r²SCAN in VASP, lined up by the atoms' potentials in each slab's middle, and followed to the interface along any field there.", "check_against_measurements": {"summary": "The valence offsets were compared with published measurements on 103 pairs, whatever face was measured, and the conduction offsets on 40, many of them derived from measured gaps. They were 0.91 and 0.93 eV off (root mean square). Half of the valence offsets were within 0.38 eV, but 19 missed by over 1 eV, and the worst by 3.9 eV. Sorted afterwards, those with a face that is said to be made neutral by a partly filled plane, or with a warning of a field, did no better than predicting no change, and those with a gap of over 6 eV were about 1.2 eV off. The work and the dipole are unchecked. About a fifth of the library was added after this comparison: most of its magnets, ordered alloys and semimetals, every crystal of over 24 atoms, and those with Pr, Nd or a noble gas.", "properties": {"valence offset": {"bar": "missed, with a mean error in a change of 0.92 eV, against a bar of 0.35 and 1.76 for predicting no change", "least_change_taken_as_resolved": "0.95 eV"}, "conduction offset": {"bar": "missed, with a mean error in a change of 0.70 eV, against a bar of 0.35 and 1.42 for predicting no change", "least_change_taken_as_resolved": "0.95 eV"}}}, "known_limit": "Our DFT code often warns that a k-mesh, which is shifted off Γ, lacks the crystal's symmetry. For 107 bulk crystals with that warning, the HSE06 gaps were within 0.1 eV of VASP's. Its effect on the slabs is untested.", "warnings": ["Nothing tests whether the two crystals would react, or whether this interface could be grown. Other faces, endings or oxygen contents can give very different values."], "caution": "Some of these results are doubtful; see the notes after them.", "substrate": {"formula": "ZrO2", "space_group": "P4_2/nmc", "lattice_lengths_A": [3.596, 3.596, 5.201], "face": "(101)", "cells_in_the_ending": 1, "outer_planes_before_relaxing": "O₂, Zr₂ at 0.9 Å, O₂ at 1.6 Å, O₂ at 3.1 Å", "hse06_gap_eV": 5.69, "spin_orbit_coupling_included": true, "bare_ionisation_energy_eV": 8.26, "bare_electron_affinity_eV": 2.57}, "film": {"formula": "Th2N2Te", "space_group": "I4/mmm", "lattice_lengths_A": [4.096, 4.096, 13.086], "face": "(101)", "cells_in_the_ending": 1, "outer_planes_before_relaxing": "Th, N at 0.3 Å, Te at 1.3 Å, N at 2.3 Å", "hse06_gap_eV": 2.05, "spin_orbit_coupling_included": true, "bare_ionisation_energy_eV": 3.44, "bare_electron_affinity_eV": 1.39}, "fit": "3 cells of Th₂N₂Te(101) on 4 of ZrO₂(101), with [13-1] along [1-2-1], in 90.9 Å² and 243 atoms; the film is strained by +4.9% and +2.9% in the plane and −1.5% along its normal", "values": {"valence_offset_eV": 3.19, "conduction_offset_eV": -0.46, "work_of_separation_J_per_m2": 0.9, "shortest_distance_across_A": 2.02, "interface_dipole_eV": -1.63, "alignment": "straddling (type I), with the lower conduction edge in Th₂N₂Te and the higher valence edge in Th₂N₂Te"}, "standard_errors": {}, "definitions": {"valence_offset_eV": "The film's valence edge less the substrate's.", "conduction_offset_eV": "The film's conduction edge less the substrate's.", "work_of_separation_J_per_m2": "The energy to part the interface into two relaxed slabs, with the film still strained.", "shortest_distance_across_A": "The shortest distance between an atom of the substrate and one of the film.", "interface_dipole_eV": "How far joining raises the film's levels against the substrate's, from where a common vacuum level puts them."}, "search": ["the learned potential PET-MAD, with D3's dispersion, relaxed 32 placings, and has a work of separation of 1.04 J/m² for this one", "ZrO₂ ends, before relaxing and in one cell of its face, in O₂, Zr₂ at 0.9 Å, O₂ at 1.6 Å, O₂ at 3.1 Å", "Th₂N₂Te ends, before relaxing and in one cell of its face, in Th, N at 0.3 Å, Te at 1.3 Å, N at 2.3 Å"], "other_endings": [], "bonding": "shortest distance across 2.02 Å (N–Zr, the film's atom first); contacts within 1.17 times their covalent radii and 0.7 Å of both atoms' shortest: N–Zr 2.2 per nm² at 2.02–2.04 Å, Th–O 6.6 per nm² at 2.33–3.05 Å", "structure": {"cell_A": [[7.192, 6.323, 0.0], [-7.192, 6.323, 0.0], [0.0, 0.0, 53.76]], "symbols": "O O Zr Zr O O O O Zr Zr O O O O Zr Zr O O O O Zr Zr O O O O Zr Zr O O O O Zr Zr O O O O Zr Zr O O O O Zr Zr O O O O Zr Zr O O O O Zr Zr O O O O Zr Zr O O O O Zr Zr O O O O Zr Zr O O O O Zr Zr O O O O Zr Zr O O O O Zr Zr O O O O Zr Zr O O O O Zr Zr O O O O Zr Zr O O O O Zr Zr O O O O Zr Zr O O O O Zr Zr O O O O Zr Zr O O O O Zr Zr O O O O Zr Zr O O O O Zr Zr O O O O Zr Zr O O O O Zr Zr O O Th N Te N Th Th N Te N Th Th N Te N Th Th N Te N Th Th N Te N Th Th N Te N Th Th N Te N Th Th N Te N Th Th N Te N Th Th N Te N Th Th N Te N Th Th N Te N Th Th N Te N Th Th N Te N Th Th N Te N Th", "substrate_atoms": 168, "positions_from_the_learned_potential_A": [[5.37, 5.76, 7.27], [-3.59, 8.58, 7.48], [3.61, 4.58, 8.21], [-1.8, 7.64, 8.1], [-1.79, 10.02, 8.78], [-3.6, 6.44, 9.04], [-1.8, 7.86, 10.18], [3.6, 4.3, 10.45], [-3.59, 6.61, 11.1], [-1.8, 9.74, 11.04], [5.4, 5.74, 11.67], [-3.6, 8.49, 11.95], [-1.8, 9.93, 13.13], [-3.6, 6.35, 13.43], [-3.6, 8.65, 14.02], [5.39, 5.49, 14.02], [-1.8, 7.79, 14.61], [3.6, 4.21, 14.9], [5.39, 5.66, 16.09], [-3.6, 8.39, 16.38], [3.6, 4.37, 16.98], [-1.8, 7.53, 16.98], [-1.8, 9.84, 17.57], [3.6, 6.25, 17.86], [-1.8, 7.7, 19.05], [3.6, 4.11, 19.34], [-3.6, 6.42, 19.93], [-1.8, 9.58, 19.93], [5.39, 5.56, 20.52], [-3.6, 8.3, 20.82], [-1.78, 9.72, 22.08], [3.57, 6.16, 22.37], [-3.56, 8.44, 22.85], [5.38, 5.31, 22.84], [-1.81, 7.6, 23.61], [3.55, 3.96, 23.89], [5.45, 5.44, 24.89], [-3.52, 8.04, 25.63], [3.59, 4.33, 25.89], [-1.77, 7.01, 25.88], [-1.81, 9.95, 26.71], [3.67, 6.32, 26.62], [1.78, 5.76, 7.27], [0.0, 2.26, 7.48], [0.02, 4.58, 8.21], [-5.4, 7.64, 8.1], [1.8, 3.7, 8.78], [-0.01, 0.11, 9.04], [-5.4, 7.86, 10.18], [0.0, 4.3, 10.45], [0.0, 0.29, 11.1], [1.8, 3.41, 11.04], [1.8, 5.74, 11.67], [-0.0, 2.17, 11.95], [1.8, 3.61, 13.13], [-0.0, 0.02, 13.43], [-0.0, 2.33, 14.02], [1.8, 5.49, 14.02], [-5.39, 7.79, 14.61], [-0.0, 4.21, 14.9], [1.8, 5.66, 16.09], [-0.0, 2.07, 16.38], [-0.0, 4.37, 16.98], [-5.39, 7.53, 16.98], [1.8, 3.52, 17.57], [-0.0, 6.25, 17.86], [-5.39, 7.7, 19.05], [-0.0, 4.11, 19.34], [-0.0, 0.09, 19.93], [1.8, 3.26, 19.93], [1.8, 5.56, 20.52], [-0.0, 1.97, 20.82], [1.85, 3.39, 22.03], [-0.01, 6.23, 22.32], [0.05, 2.17, 22.84], [1.76, 5.28, 22.88], [-5.33, 7.65, 23.63], [0.06, 4.07, 23.65], [1.71, 5.5, 25.01], [-0.0, 2.0, 25.07], [0.01, 4.11, 25.75], [-5.48, 7.5, 25.81], [1.82, 3.29, 26.43], [-0.31, 5.66, 26.93], [-5.41, 5.76, 7.27], [0.0, 8.58, 7.48], [0.02, 10.9, 8.21], [1.79, 7.64, 8.1], [1.8, 10.02, 8.78], [-0.01, 6.44, 9.04], [1.79, 7.86, 10.18], [0.0, 10.62, 10.45], [0.0, 6.61, 11.1], [1.8, 9.74, 11.04], [-5.39, 5.74, 11.67], [-0.0, 8.49, 11.95], [1.8, 9.93, 13.13], [-0.0, 6.35, 13.43], [-0.0, 8.65, 14.02], [-5.39, 5.49, 14.02], [1.8, 7.79, 14.61], [-0.0, 10.53, 14.9], [-5.39, 5.66, 16.09], [-0.0, 8.39, 16.38], [-0.0, 10.7, 16.98], [1.8, 7.53, 16.98], [1.8, 9.84, 17.57], [-0.0, 12.57, 17.86], [1.8, 7.7, 19.05], [-0.0, 10.44, 19.34], [-0.0, 6.42, 19.93], [1.8, 9.58, 19.93], [-5.39, 5.56, 20.52], [-0.0, 8.3, 20.82], [1.77, 9.73, 22.03], [0.02, 12.49, 22.4], [-0.04, 8.46, 22.88], [-5.37, 5.28, 22.94], [1.75, 7.64, 23.58], [0.14, 10.28, 23.93], [-5.31, 5.54, 25.12], [-0.05, 8.05, 25.51], [0.03, 10.7, 25.95], [1.88, 7.45, 25.72], [1.77, 9.6, 26.48], [-0.1, 0.1, 26.7], [-1.82, 5.76, 7.27], [3.6, 8.58, 7.48], [-3.58, 4.58, 8.21], [5.39, 7.64, 8.1], [-1.79, 3.7, 8.78], [3.59, 6.44, 9.04], [5.39, 7.86, 10.18], [-3.59, 4.3, 10.45], [3.6, 6.61, 11.1], [-1.8, 3.41, 11.04], [-1.8, 5.74, 11.67], [3.59, 8.49, 11.95], [-1.8, 3.61, 13.13], [3.6, 6.35, 13.43], [3.6, 8.65, 14.02], [-1.8, 5.49, 14.02], [5.39, 7.79, 14.61], [-3.6, 4.21, 14.9], [-1.8, 5.66, 16.09], [3.6, 8.39, 16.38], [-3.6, 4.37, 16.98], [5.39, 7.53, 16.98], [-1.8, 3.52, 17.57], [-3.6, 6.25, 17.86], [5.39, 7.7, 19.05], [-3.6, 4.11, 19.34], [3.6, 6.42, 19.93], [-1.8, 3.26, 19.93], [-1.8, 5.56, 20.52], [3.6, 8.3, 20.82], [-1.82, 3.4, 22.03], [-3.61, 6.23, 22.32], [3.55, 8.54, 22.84], [-1.81, 5.3, 22.79], [5.38, 7.62, 23.46], [-3.67, 4.1, 23.72], [-1.79, 5.3, 24.84], [3.58, 8.34, 25.08], [-3.61, 4.14, 25.84], [5.37, 7.4, 25.55], [-1.83, 3.15, 26.48], [-3.1, 5.68, 27.02], [2.69, 5.05, 46.49], [1.78, 7.15, 46.39], [-1.97, 5.06, 45.46], [1.96, 5.05, 44.47], [0.88, 7.15, 44.24], [-3.5, 7.16, 42.85], [2.57, 7.15, 42.57], [-0.75, 5.03, 41.61], [-4.04, 7.14, 40.64], [2.1, 7.18, 40.28], [-2.3, 7.12, 39.1], [-3.36, 5.04, 38.73], [0.54, 5.03, 37.76], [-2.76, 7.14, 36.79], [-3.81, 5.07, 36.43], [-1.02, 7.12, 35.24], [-2.07, 5.04, 34.88], [1.82, 5.03, 33.91], [-1.5, 7.13, 32.98], [-2.54, 5.01, 32.6], [0.18, 7.15, 31.24], [-0.82, 5.04, 31.07], [3.05, 5.08, 30.11], [-0.79, 7.26, 29.18], [-1.57, 5.0, 28.89], [2.69, 9.27, 46.49], [-5.41, 5.05, 46.39], [-1.97, 9.27, 45.46], [1.96, 9.26, 44.47], [0.88, 11.37, 44.24], [3.69, 5.05, 42.85], [-4.63, 5.05, 42.57], [-0.75, 9.24, 41.61], [3.15, 5.03, 40.64], [-5.09, 5.07, 40.28], [4.89, 5.01, 39.1], [-3.36, 9.25, 38.73], [0.54, 9.24, 37.76], [4.43, 5.03, 36.79], [-3.81, 9.28, 36.43], [-1.02, 11.33, 35.24], [-2.07, 9.25, 34.88], [1.82, 9.24, 33.91], [5.7, 5.04, 33.01], [-2.59, 9.24, 32.67], [0.24, 11.32, 31.34], [-0.86, 9.26, 31.19], [3.18, 9.21, 30.06], [-0.59, 11.29, 29.24], [-1.74, 9.31, 29.09], [-4.5, 7.16, 46.49], [1.78, 2.94, 46.39], [5.22, 7.16, 45.46], [-5.23, 7.15, 44.47], [0.88, 2.94, 44.24], [3.69, 9.26, 42.85], [2.57, 2.94, 42.57], [-0.75, 0.81, 41.61], [3.15, 9.25, 40.64], [2.1, 2.96, 40.28], [-2.3, 2.9, 39.1], [3.83, 7.15, 38.73], [0.54, 0.81, 37.76], [-2.76, 2.93, 36.79], [3.39, 7.18, 36.43], [-1.02, 2.9, 35.24], [5.12, 7.15, 34.88], [-5.37, 7.14, 33.91], [-1.47, 2.92, 32.98], [4.64, 7.15, 32.62], [0.27, 2.93, 31.26], [-0.83, 0.79, 31.09], [-4.26, 7.2, 30.05], [-0.53, 2.87, 29.17], [5.75, 7.1, 28.97]], "relaxed_positions_A": [[5.37, 5.76, 7.27], [-3.59, 8.58, 7.48], [3.61, 4.58, 8.21], [-1.8, 7.64, 8.1], [-1.79, 10.02, 8.78], [-3.6, 6.44, 9.04], [-1.8, 7.86, 10.18], [3.6, 4.3, 10.45], [-3.59, 6.61, 11.1], [-1.8, 9.74, 11.04], [5.4, 5.74, 11.67], [-3.6, 8.49, 11.95], [-1.8, 9.93, 13.13], [-3.6, 6.35, 13.43], [-3.6, 8.65, 14.02], [5.39, 5.49, 14.02], [-1.8, 7.79, 14.61], [3.6, 4.21, 14.9], [5.39, 5.66, 16.09], [-3.6, 8.39, 16.38], [3.6, 4.37, 16.98], [-1.8, 7.53, 16.98], [-1.8, 9.84, 17.57], [3.6, 6.25, 17.86], [-1.8, 7.7, 19.05], [3.6, 4.11, 19.34], [-3.6, 6.42, 19.93], [-1.8, 9.58, 19.93], [5.39, 5.56, 20.52], [-3.6, 8.3, 20.82], [-1.85, 9.74, 22.02], [3.6, 6.12, 22.35], [-3.54, 8.41, 22.86], [5.46, 5.27, 22.91], [-1.8, 7.54, 23.33], [3.56, 3.92, 23.9], [5.38, 5.47, 24.95], [-3.45, 7.87, 25.54], [3.58, 4.44, 25.86], [-1.72, 7.01, 26.32], [-1.92, 9.92, 26.81], [3.72, 6.39, 26.71], [1.78, 5.76, 7.27], [0.0, 2.26, 7.48], [0.02, 4.58, 8.21], [-5.4, 7.64, 8.1], [1.8, 3.7, 8.78], [-0.01, 0.11, 9.04], [-5.4, 7.86, 10.18], [0.0, 4.3, 10.45], [0.0, 0.29, 11.1], [1.8, 3.41, 11.04], [1.8, 5.74, 11.67], [-0.0, 2.17, 11.95], [1.8, 3.61, 13.13], [0.0, 0.02, 13.43], [0.0, 2.33, 14.02], [1.8, 5.49, 14.02], [-5.39, 7.79, 14.61], [0.0, 4.21, 14.9], [1.8, 5.66, 16.09], [0.0, 2.07, 16.38], [0.0, 4.37, 16.98], [-5.39, 7.53, 16.98], [1.8, 3.52, 17.57], [0.0, 6.25, 17.86], [-5.39, 7.7, 19.05], [0.0, 4.11, 19.34], [0.0, 0.09, 19.93], [1.8, 3.26, 19.93], [1.8, 5.56, 20.52], [0.0, 1.97, 20.82], [1.82, 3.4, 22.0], [0.03, 6.15, 22.26], [0.03, 2.2, 22.85], [1.78, 5.3, 22.89], [-5.34, 7.62, 23.61], [0.08, 4.08, 23.69], [1.78, 5.51, 25.05], [-0.01, 1.98, 25.05], [-0.0, 4.04, 25.75], [-5.4, 7.51, 25.74], [1.88, 3.25, 26.39], [-0.2, 5.42, 27.12], [-5.41, 5.76, 7.27], [0.0, 8.58, 7.48], [0.02, 10.9, 8.21], [1.79, 7.64, 8.1], [1.8, 10.02, 8.78], [-0.01, 6.44, 9.04], [1.79, 7.86, 10.18], [0.0, 10.62, 10.45], [0.0, 6.61, 11.1], [1.8, 9.74, 11.04], [-5.39, 5.74, 11.67], [-0.0, 8.49, 11.95], [1.8, 9.93, 13.13], [0.0, 6.35, 13.43], [0.0, 8.65, 14.02], [-5.39, 5.49, 14.02], [1.8, 7.79, 14.61], [0.0, 10.53, 14.9], [-5.39, 5.66, 16.09], [0.0, 8.39, 16.38], [0.0, 10.7, 16.98], [1.8, 7.53, 16.98], [1.8, 9.84, 17.57], [0.0, 12.57, 17.86], [1.8, 7.7, 19.05], [0.0, 10.44, 19.34], [0.0, 6.42, 19.93], [1.8, 9.58, 19.93], [-5.39, 5.56, 20.52], [0.0, 8.3, 20.82], [1.85, 9.75, 22.0], [0.02, 12.55, 22.35], [-0.05, 8.49, 22.94], [-5.45, 5.25, 23.03], [1.77, 7.63, 23.54], [0.05, 10.34, 23.72], [-5.36, 5.5, 25.24], [-0.09, 7.84, 25.34], [-0.02, 10.85, 26.85], [1.82, 7.49, 25.74], [1.72, 9.54, 26.59], [-0.21, 0.3, 26.88], [-1.82, 5.76, 7.27], [3.6, 8.58, 7.48], [-3.58, 4.58, 8.21], [5.39, 7.64, 8.1], [-1.79, 3.7, 8.78], [3.59, 6.44, 9.04], [5.39, 7.86, 10.18], [-3.59, 4.3, 10.45], [3.6, 6.61, 11.1], [-1.8, 3.41, 11.04], [-1.8, 5.74, 11.67], [3.59, 8.49, 11.95], [-1.8, 3.61, 13.13], [3.6, 6.35, 13.43], [3.6, 8.65, 14.02], [-1.8, 5.49, 14.02], [5.39, 7.79, 14.61], [-3.6, 4.21, 14.9], [-1.8, 5.66, 16.09], [3.6, 8.39, 16.38], [-3.6, 4.37, 16.98], [5.39, 7.53, 16.98], [-1.8, 3.52, 17.57], [-3.6, 6.25, 17.86], [5.39, 7.7, 19.05], [-3.6, 4.11, 19.34], [3.6, 6.42, 19.93], [-1.8, 3.26, 19.93], [-1.8, 5.56, 20.52], [3.6, 8.3, 20.82], [-1.81, 3.43, 22.02], [-3.65, 6.18, 22.3], [3.55, 8.55, 22.84], [-1.81, 5.37, 22.91], [5.37, 7.63, 23.45], [-3.68, 4.12, 23.76], [-1.75, 5.3, 24.97], [3.54, 8.35, 25.07], [-3.68, 4.11, 25.84], [5.33, 7.43, 25.54], [-1.84, 3.08, 26.57], [-3.19, 5.5, 27.16], [2.68, 4.94, 46.51], [1.77, 7.05, 46.42], [-1.99, 4.95, 45.48], [1.95, 4.94, 44.49], [0.87, 7.05, 44.26], [-3.52, 7.05, 42.87], [2.55, 7.05, 42.59], [-0.76, 4.92, 41.63], [-4.05, 7.03, 40.67], [2.09, 7.07, 40.31], [-2.32, 7.01, 39.12], [-3.37, 4.93, 38.75], [0.52, 4.92, 37.78], [-2.77, 7.03, 36.81], [-3.82, 4.96, 36.45], [-1.03, 7.01, 35.27], [-2.09, 4.93, 34.9], [1.81, 4.92, 33.93], [-1.45, 7.05, 33.0], [-2.55, 4.92, 32.61], [0.24, 7.06, 31.49], [-0.8, 5.08, 31.04], [3.0, 5.08, 30.2], [-1.41, 7.32, 28.31], [-1.67, 4.85, 28.84], [2.68, 9.16, 46.51], [-5.42, 4.94, 46.42], [-1.99, 9.17, 45.48], [1.95, 9.15, 44.49], [0.87, 11.26, 44.26], [3.67, 4.94, 42.87], [-4.64, 4.94, 42.59], [-0.76, 9.14, 41.63], [3.14, 4.93, 40.67], [-5.1, 4.96, 40.31], [4.88, 4.9, 39.12], [-3.37, 9.15, 38.75], [0.52, 9.14, 37.78], [4.42, 4.93, 36.81], [-3.82, 9.18, 36.45], [-1.03, 11.23, 35.27], [-2.09, 9.15, 34.9], [1.81, 9.14, 33.93], [5.75, 4.89, 32.95], [-2.61, 9.15, 32.68], [0.25, 11.17, 31.26], [-0.86, 9.07, 31.05], [3.14, 9.1, 30.15], [-0.39, 11.03, 28.83], [-2.08, 9.22, 29.07], [-4.51, 7.05, 46.51], [1.77, 2.83, 46.42], [5.2, 7.06, 45.48], [-5.24, 7.05, 44.49], [0.87, 2.83, 44.26], [3.67, 9.16, 42.87], [2.55, 2.83, 42.59], [-0.76, 0.71, 41.63], [3.14, 9.14, 40.67], [2.09, 2.85, 40.31], [-2.32, 2.8, 39.12], [3.82, 7.04, 38.75], [0.52, 0.71, 37.78], [-2.77, 2.82, 36.81], [3.37, 7.07, 36.45], [-1.03, 2.8, 35.27], [5.1, 7.04, 34.9], [-5.39, 7.03, 33.93], [-1.44, 2.82, 32.94], [4.68, 7.01, 32.61], [0.28, 2.84, 31.29], [-0.79, 0.6, 31.01], [-4.28, 7.04, 30.26], [-0.57, 2.8, 29.25], [5.7, 7.15, 28.9]], "largest_force_eV_per_A": 0.109}, "notes_on_the_results": {"warnings": ["In the slab of Th₂N₂Te, the elements' potentials have shifted from the bulk's by amounts that differ by 0.46 eV, and their mean places its edges.", "The interface has rearranged, moving an atom of N in Th₂N₂Te by 1.5 Å. The work includes that, and another search could end elsewhere."]}, "run_times": ["structure search with the learned potential PET-MAD and D3 (243 atoms): 951 s on 16 vCPUs (AMD EPYC).", "r²SCAN+rVV10 potentials and edges of a bulk crystal in our DFT code, 2 runs (5 to 6 atoms): 4 s each on 16 vCPUs (AMD EPYC).", "HSE06 band edges of a bulk crystal in our DFT code, 2 runs (5 to 6 atoms): 6 to 9 s each on 16 vCPUs (AMD EPYC).", "r²SCAN+rVV10 relaxation of a slab in our DFT code, 3 runs (75 to 243 atoms): 83 to 2,349 s each on 16 vCPUs (AMD EPYC).", "r²SCAN+rVV10 single point of a slab in our DFT code, 3 runs (75 to 243 atoms): 35 to 289 s each on 16 vCPUs (AMD EPYC, Intel Xeon)."]}